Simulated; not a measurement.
{"property": "nucleation of a metal on a surface: a small cluster, flat against heaped", "metal": "Mn", "atoms": 3, "substrate": "α-cristobalite SiO₂(101) with 2.4 OSiMe₃ and 2.4 OH per nm²", "series": ["Mn clusters on α-cristobalite SiO₂(101) with 2.4 OSiMe₃ and 2.4 OH per nm², by the number of atoms", "Clusters of 3 atoms on α-cristobalite SiO₂(101) with 2.4 OSiMe₃ and 2.4 OH per nm², by the metal", "Clusters of 3 Mn atoms, by the substrate"], "slab": "The slab was cut from the bulk crystal, with two sheets of tetrahedra. Its lowest layers are held at the bulk's places, and their cut bonds are capped with H. Its top was annealed with the learned potential PET-MAD-S 1.6, and r²SCAN+rVV10 then chose among several forms. SiMe₃ took the place of H in half of the silanols. Its cell has 160 atoms. The groups are crowded, and this is one of several ways to place them.", "method": "Plane-wave PAW DFT, with a dipole correction, a 2×2 k-mesh and 0.03 eV of Gaussian smearing, from which the energies are extrapolated to none. r²SCAN+rVV10 (cutoff 570 eV) chose the structures. PBEsol (510 eV) and rev-vdW-DF2 (510 eV) relaxed those again wherever they give a value, with no wider search. All are on r²SCAN+rVV10's lattice. In the DFT code each final energy had a search for lower electronic states with collinear spins, which doesn't try every magnetic order. There is no spin–orbit, zero-point or thermal term, and no vibrations were calculated. The free atom is in each method's lowest state, which needn't be the real atom's.", "search": "The learned potentials PET-MAD-S v1.6.0 and PET-OMat-S v1.0.0 (with D3) and a third one relaxed 454 random, grown and altered starts, some of them as deep as the lone adatom, and any that split or came within 4.3 Å of its periodic image was dropped. r²SCAN+rVV10 at 450 eV on a 1×1 k-mesh shifted off Γ began to relax 38 of their low structures, and went on with 10, of which 6 had the full settings. A potential also chose some of the relaxations' steps, but every structure here ends on DFT's own forces (at most 0.06 eV/Å, or 0.08 in the other relaxed methods).", "definitions": "A cluster is heaped if an atom sits on top of others, or stands over 1.2 Å above one and clearly further from the slab, so an upright one counts. Any other is called flat, and can be tilted, puckered or even three-dimensional. Either may be a saddle. One under which a bond of the slab has parted counts apart, as reacted. Reactions, alloying and defects weren't searched for. But for their difference, the energies are of the lower of flat and heaped, and a positive binding is a gain.", "known_errors": "This method missed our own marks against measurements. In r²SCAN+rVV10, dimers' binding on metals had a median error of 47% (0.09 eV; always guessing the measured median gives 34%), too strong in 6 of 14, with the right sign in 10 of 11 changes over 0.1 eV. Lone atoms' binding, nearly all on metals, had a median error of 26% (0.53 eV; always guessing the measured median gives 15%), too strong in 21 of 26, with the right sign in 48 of 62 changes over 0.1 eV. Whether the flat cluster of six is the lower gave the observed wetting in 50 of 59 pairs, and wrongly said 'wets' in 9 and 'does not wet' in 0, while guessing that metals alone are wetted gets 50. No nitride, silica or passivated face was among these. A search of twice the effort from another seed, on 25 random pairs of this sort, ended over 0.1 eV lower for 8 of 129 structures and as much higher for 1 (by at most 1.2 eV, or 11% of that one's binding against free atoms). It found 6 forms that the first hadn't, and missed 3. With a denser mesh (and a metal one layer thicker) or a wider sheet, the binding per atom of 12 clusters of four against free atoms moved by at most 0.09 eV (2%). Heaped less flat moved by at most 0.11 eV (10% of its mean size), but for one case whose new search missed the lowest heap, by 2.0 eV.", "doubts": ["Some of these results are doubtful; see the notes after them."], "note": "Its flat form's atoms differ in height by 1.0 Å, so that form isn't a level layer. Its heaped form reaches 3.3 Å deeper than the flat one, into the surface or a hollow of it, and so isn't a mound on top.", "energies_eV": {"heaped less flat, for the whole cluster (positive if flat is lower)": {"r²SCAN+rVV10": -0.51, "PBEsol": -0.84, "rev-vdW-DF2": -0.62}, "binding per atom, against lone adatoms": {"r²SCAN+rVV10": 0.61, "PBEsol": 0.9, "rev-vdW-DF2": 0.68}, "binding of the last atom, against a lone adatom": {"r²SCAN+rVV10": 1.2, "PBEsol": 1.87, "rev-vdW-DF2": 1.42}, "binding per atom, against free atoms": {"r²SCAN+rVV10": 0.96, "PBEsol": 1.22, "rev-vdW-DF2": 0.97}}, "agreement_on_the_sign": {"heaped less flat, for the whole cluster (positive if flat is lower)": "all 3 methods agree", "binding per atom, against lone adatoms": "all 3 methods agree"}, "changes_of_form": ["The methods' values for the heaped cluster are of unlike magnetic states, whose atoms' moments sum to 14.7 μB in r²SCAN+rVV10, 4.6 μB in PBEsol and 4.7 μB in rev-vdW-DF2."], "reacted_over_the_lowest_intact_in_r²SCAN+rVV10_eV": -3.76, "structures_in_r²SCAN+rVV10": {"surface_cell_ang": [[12.86, 0.0], [-2.05, 12.69]], "flat": {"shape": "planar", "raised_atoms": 0, "distances_between_neighbours_ang": [2.78, 2.78, 2.79], "each_atom's_nearest_in_the_slab_ang": ["H 2.99, H 3.12, H 3.41", "H 2.79", "H 3.05, H 3.17, H 3.22, H 3.47"], "heights_over_the_clean_slab's_highest_atom_but_H_ang": [2.57, 2.05, 1.59], "largest_move_of_a_slab_atom_but_H_ang": 0.2, "bader_charge_e": 0.12, "atoms'_Hirshfeld_moments_muB": [5.0, 4.9, 4.9], "moment_of_the_cell_muB": 15.0, "highest_filled_and_lowest_empty_level_on_the_mesh_from_the_vacuum_eV": [-3.76, -2.8], "binding_within_the_cluster_lifted_off_and_frozen_eV": 1.97, "binding_of_that_frozen_cluster_to_the_slab_eV": 0.38, "distance_to_its_periodic_image_ang": 10.2, "atoms_from_its_middle_ang": ["Mn -0.87 -1.25 0.50", "Mn -0.65 1.48 -0.02", "Mn 1.51 -0.22 -0.48"], "nearest_slab_atoms_ang": ["H -0.96 -0.14 -2.27", "H -0.72 -1.87 -2.55", "H 1.42 -2.86 -2.23", "H 2.93 0.90 -3.14"]}, "heaped": {"shape": "planar", "raised_atoms": 2, "distances_between_neighbours_ang": [2.72, 2.76, 2.85], "each_atom's_nearest_in_the_slab_ang": ["H 2.80", "O 2.22", "H 2.56, H 2.62, H 2.78"], "heights_over_the_clean_slab's_highest_atom_but_H_ang": [0.88, -1.75, -0.07], "largest_move_of_a_slab_atom_but_H_ang": 0.81, "bader_charge_e": 0.34, "atoms'_Hirshfeld_moments_muB": [5.1, 4.6, 5.1], "moment_of_the_cell_muB": 15.0, "highest_filled_and_lowest_empty_level_on_the_mesh_from_the_vacuum_eV": [-3.54, -2.57], "binding_within_the_cluster_lifted_off_and_frozen_eV": 1.96, "binding_of_that_frozen_cluster_to_the_slab_eV": 0.9, "distance_to_its_periodic_image_ang": 10.7, "atoms_from_its_middle_ang": ["Mn -0.80 0.73 1.19", "Mn -0.16 0.58 -1.44", "Mn 0.95 -1.31 0.24"], "nearest_slab_atoms_ang": ["O -1.27 1.64 -3.04", "H -0.86 -2.84 -0.72", "H 3.02 -0.21 -0.92", "H 1.63 -1.22 -2.45", "H 0.92 2.75 0.29", "H -1.68 2.49 -2.84", "H -1.77 -2.56 0.77", "O -0.56 -0.35 -4.49", "H 1.08 -4.51 -0.07", "H -2.75 -1.18 -2.20", "C -1.65 -3.24 -0.08", "O 2.37 2.48 -2.36", "H -1.17 3.87 0.21", "H 3.95 -2.88 0.14"]}, "reacted": {"shape": "planar", "distances_between_neighbours_ang": [2.51, 2.59, 2.59], "each_atom's_nearest_in_the_slab_ang": ["H 1.72, H 1.79, O 1.90", "H 1.91, O 2.18", "H 1.73, O 1.90"], "heights_over_the_clean_slab's_highest_atom_but_H_ang": [-1.8, -1.87, -2.44], "slab_bonds_parted": {"H–O": 2}, "largest_move_of_a_slab_atom_but_H_ang": 1.29, "bader_charge_e": 2.63, "atoms'_Hirshfeld_moments_muB": [4.0, -4.9, 3.8], "moment_of_the_cell_muB": 3.0, "highest_filled_and_lowest_empty_level_on_the_mesh_from_the_vacuum_eV": [-3.0, -1.95], "distance_to_its_periodic_image_ang": 10.3, "atoms_from_its_middle_ang": ["Mn -1.29 0.75 0.24", "Mn 1.30 0.66 0.17", "Mn -0.01 -1.41 -0.40"], "nearest_slab_atoms_ang": ["H -0.07 1.59 1.11", "H -1.44 -1.01 0.49", "O -2.06 1.64 -1.26", "O 1.63 -1.38 -1.37", "O 2.03 2.56 -0.59", "H 0.03 -3.31 0.90", "H 0.22 -3.72 -0.85", "C -0.21 -4.04 0.10", "H 2.26 1.78 2.47", "O -1.05 -0.27 -2.83", "O -1.89 -2.69 -2.32", "H -1.29 -4.09 0.00", "H -4.28 0.22 0.03", "Si -1.85 1.16 -2.75", "Si 1.84 -1.99 -2.83", "Si 2.20 3.61 0.77", "Si -1.10 -1.77 -3.40", "C 2.91 2.60 2.15", "O 0.41 -2.34 -3.53", "H 4.08 -0.24 1.82", "Si 2.20 2.87 -2.22"]}}, "lone_adatom": {"binding_against_the_free_atom_eV": {"r²SCAN+rVV10": 0.34, "PBEsol": 0.32, "rev-vdW-DF2": 0.29}, "in_r²SCAN+rVV10": {"each_atom's_nearest_in_the_slab_ang": ["O 2.36, H 2.71, H 2.71"], "heights_over_the_clean_slab's_highest_atom_but_H_ang": [-1.77], "largest_move_of_a_slab_atom_but_H_ang": 0.23, "bader_charge_e": 0.21, "atoms'_Hirshfeld_moments_muB": [5.0], "moment_of_the_cell_muB": 5.0, "highest_filled_and_lowest_empty_level_on_the_mesh_from_the_vacuum_eV": [-3.52, -1.86]}}, "free_atom's_unpaired_electrons": {"r²SCAN+rVV10": 5.0, "PBEsol": 5.0, "rev-vdW-DF2": 5.0, "HSE06+D3(BJ)": 5.0}, "clean_slab_in_r²SCAN+rVV10": {"band_edges_from_the_vacuum_on_a_2x2_mesh_through_Gamma_eV": [-6.86, -0.93]}, "other_runs": "Those of the lone adatom, the clean slab and the other references are in this pair's record of two atoms, and each smaller cluster's in its own.", "notes_on_the_results": {"doubts": ["The lone adatom lies 1.8 Å below the slab's highest atom but H, and so in the surface or a hollow of it.", "Under the flat cluster of 2, a slab atom over 4.5 Å away moved by 0.7 Å, so its energy may include a change of the surface itself.", "An atom of the flat cluster of 2 lies 1.2 Å below the slab's highest atom but H, and so in the surface or a hollow of it.", "An atom of the heaped cluster of 2 lies 2.0 Å below the slab's highest atom but H, and so in the surface or a hollow of it.", "Under the heaped cluster, a slab atom over 4.5 Å away moved by 0.8 Å, so its energy may include a change of the surface itself.", "An atom of the heaped cluster lies 1.8 Å below the slab's highest atom but H, and so in the surface or a hollow of it.", "In r²SCAN+rVV10 the lone adatom has sunk into the surface, while 2 of the 3 atoms of the cluster that the energies use lie over 1.5 Å higher. So its bindings against lone adatoms include the cost of bringing those up, and don't say how atoms bind when they meet on top of the surface.", "With 2 and 3 Mn a reacted structure lies lower in r²SCAN+rVV10, so the intact ones that the energies use are only metastable.", "The program questioned the state or energy of the flat cluster of 2 in HSE06+D3(BJ) (dispersion_reference_change) and the heaped cluster of 2 in HSE06+D3(BJ) (dispersion_reference_change)."]}, "run_times": ["relaxations with a learned potential, and not DFT, 4 runs (163 atoms): 1 to 20 s each on one shared H100.", "search for a cluster's structures on the learned potential PET-MAD-S v1.6.0 (163 atoms): 1,778 s on 8 vCPUs (Intel Xeon).", "search for a cluster's structures on the learned potential PET-OMat-S v1.0.0 (163 atoms): 1,375 s on 8 vCPUs (Intel Xeon).", "r²SCAN+rVV10 points of a first look at a cluster, in the DFT code, 8 runs (163 atoms): 17 to 19 s each on one H100.", "r²SCAN+rVV10 points of a first look at a cluster (first steps chosen on PET-OMat-S v1.0.0, corrected to them), in the DFT code, 14 runs (163 atoms): 23 to 52 s each on one H100.", "r²SCAN+rVV10 points of a first look at a cluster (first steps chosen on PET-MAD-S v1.6.0, corrected to them), in the DFT code, 16 runs (163 atoms): 27 to 56 s each on one H100.", "r²SCAN+rVV10 points that relax a cluster, in the DFT code, 8 runs (163 atoms): 15 to 31 s each on one H100.", "r²SCAN+rVV10 points that relax a cluster (first steps chosen on PET-MAD-S v1.6.0, corrected to them), in the DFT code, 2 runs (163 atoms): 83 to 90 s each on one H100.", "r²SCAN+rVV10 points that relax a cluster, with the search for lower states, in the DFT code, 4 runs (163 atoms): 31 to 41 s each on one H100.", "r²SCAN+rVV10 points that relax a cluster, with the search for lower states (first steps chosen on PET-MAD-S v1.6.0, corrected to them), in the DFT code, 2 runs (163 atoms): 73 to 126 s each on one H100.", "search for a cluster's structures at the lone adatom's depth, on the learned potential PET-MAD-S v1.6.0, 3 runs (163 atoms): 403 to 868 s each on 16 vCPUs (AMD EPYC, Intel Xeon).", "search for a cluster's structures at the lone adatom's depth, on the learned potential PET-OMat-S v1.0.0, 3 runs (163 atoms): 380 to 491 s each on 16 vCPUs (AMD EPYC, Intel Xeon).", "PBEsol points that relax a cluster, with the search for lower states, in the DFT code, 2 runs (163 atoms): 28 to 83 s each on one H100.", "rev-vdW-DF2 points that relax a cluster, with the search for lower states, in the DFT code, 2 runs (163 atoms): 44 to 93 s each on one H100.", "r²SCAN+rVV10 single points of a cluster lifted off its slab, with the search for lower states, in the DFT code, 2 runs (3 atoms): 12 to 16 s each on one H100."]}